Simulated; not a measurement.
{"formula": "RbLu(NH2)4", "space_group": "C2/c", "property": "effective masses", "method": {"name": "r²SCAN without spin–orbit coupling or phonons, as the bare bands' conductivity masses, averaged over each edge's carriers at 300 K", "program": "The DFT code and BoltzTraP2 26.3.1", "known_error": "We have no test on bands as narrow as its holes', whose masses depend strongly on the functional, and whose real carriers often hop as small polarons, while in our tests the electrons' masses of 12 semiconductors were 8% off HSE06's."}, "notes": ["A carrier's mass is the harmonic mean over directions.", "The distance to the next band is the least at one k-point, among the states within 0.1 eV of the edge.", "Coordinates of k are in the reciprocal axes of the conventional cell.", "The remaining notes are on the crystal's structure and ground state.", "The gap in r²SCAN is typically 20 to 30% too narrow, by our tests."], "structure": {"cell": {"a": 7.188, "b": 17.034, "c": 5.752, "beta": 116.16}, "sites": [["Rb", "4e", 0, 0.1931, 0.25], ["Lu", "4e", 0, 0.4361, 0.25], ["N", "8f", 0.201, 0.458, 0.6919], ["N", "8f", 0.2036, 0.3421, 0.1875], ["H", "8f", 0.1467, 0.313, 0.0148], ["H", "8f", 0.1527, 0.0201, 0.2403], ["H", "8f", 0.1542, 0.1397, 0.7891], ["H", "8f", 0.2039, 0.4209, 0.8328]], "relaxed_in": "r²SCAN", "starting_structure": "a guess, made by putting other elements into another crystal's structure, and relaxing or resizing it with learned potentials"}, "values": {"electron_mass_mₑ": 0.47, "electron_masses_by_direction_mₑ": {"along b": 0.45, "at 4° from a": 0.46, "at 4° from the normal to the ab plane": 0.49}, "electron_density_of_states_mass_mₑ": 0.46, "effective_density_of_conduction_states_at_300_K_per_cm3": 7.8e+18, "conduction_bottom_at": "Γ", "distance_to_the_next_conduction_band_eV": 1.55, "hole_mass_mₑ": 4.7, "hole_masses_by_direction_mₑ": {"at 13° from c": 2.7, "at 13° from the normal to the bc plane": 7.3, "along b": 7.4}, "hole_density_of_states_mass_mₑ": 12, "effective_density_of_valence_states_at_300_K_per_cm3": 9.9e+20, "valence_top_at": "near k = (0.28, 0, 0.1)", "distance_to_the_next_valence_band_eV": 0.0}, "ground_state": {"method": "r²SCAN", "program": "dft", "energy_above_hull_meV_per_atom": 0, "magnetic_order": "none"}, "run_times": {"this_property": ["r²SCAN single point with band energies, 6 runs (28 atoms, 32 k-points): from 9 s (bands at 276 k-points) to 12 s (bands at 262 k-points) on 16 vCPUs, summing to 61 s.", "r²SCAN single point with band energies (28 atoms, 32 k-points, bands at 1 k-point): 20 s on 4 vCPUs (Intel Xeon).", "BoltzTraP2, band interpolation and Boltzmann transport (28 atoms, 6 bands, 590 irreducible k-points): 20 s on 4 vCPUs (AMD EPYC).", "Together these used 19 vCPU-minutes."]}}